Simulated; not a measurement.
{"formula": "ZnSe", "space_group": "P6_3mc", "property": "Bader charges", "method": {"name": "r²SCAN, with Bader's analysis of the density", "program": "our DFT code", "known_error": "In our tests on over 100 crystals, our DFT code's and VASP's mean charges of an element differed by 0.01 e in the median, and by about 0.3 e at most, in perchlorates, where our DFT code's match a calculation with all the electrons."}, "notes": ["A Bader charge is not an oxidation state: in a salt it's usually smaller, and in an alloy it also counts how the atoms share the space.", "Our own script averages the atoms' charges, and gives any maximum of the density on a bond between two like atoms of a non-metal or metalloid to those atoms.", "The remaining notes are on the crystal's structure and ground state.", "A crystal with this formula and space group has been made, but this one began from another, predicted structure, and needn't have the same arrangement of atoms.", "The gap in r²SCAN is typically 20 to 30% too narrow, by our tests."], "values": {"mean_charges_e": {"Zn": 0.83, "Se": -0.83}, "mean_basin_volumes_Å3": {"Zn": 14.6, "Se": 30.8}}, "structure": {"cell": {"a": 4.005, "c": 26.191}, "sites": [["Zn", "2a", 0, 0, 0], ["Zn", "2b", "1/3", "2/3", 0.1249], ["Zn", "2b", "1/3", "2/3", 0.3752], ["Zn", "2b", "1/3", "2/3", 0.75], ["Se", "2a", 0, 0, 0.0937], ["Se", "2b", "1/3", "2/3", 0.2185], ["Se", "2b", "1/3", "2/3", 0.4688], ["Se", "2b", "1/3", "2/3", 0.8439]], "relaxed_in": "r²SCAN", "starting_structure": "a guess, made by putting other elements into another crystal's structure, and relaxing or resizing it with learned potentials"}, "ground_state": {"method": "r²SCAN", "program": "our DFT code", "energy_above_hull_meV_per_atom": 0, "magnetic_order": "none"}, "run_times": {"this_property": ["Our DFT code, r²SCAN single point with Bader charges (16 atoms, 162 k-points): 48 s on 4 vCPUs (AMD EPYC)."]}}